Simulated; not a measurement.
{"material": "P4₁2₁2 Ti₅Si₄(001) on Fm-3m SrPo(100)", "family": "metals on semiconductors and insulators", "design": {"substrate": "SrPo", "film": "Ti5Si4", "fit": 1}, "method": "One abrupt interface between two stoichiometric slabs in vacuum, at 0 K, with the film strained to the substrate. Indices are on the axes of each space group's standard setting. Each crystal was relaxed beforehand in r²SCAN+rVV10 in VASP. The learned potential PET-MAD ranked its faces and endings, and with D3 chose the arrangement, and but for magnetic metals and some other magnets set the film's thinning and inner displacements and each slab's far face, which DFT holds as they are. r²SCAN+rVV10 in our DFT code (PAW, 480 eV, dipole correction) relaxed up to 6 Å on each side of the interface, and the same atoms of each slab alone, for up to three pairs of endings. The values are those of the pair with the highest work of separation less the cost of its two cuts, which is the potential's less what the bare slabs gain in DFT. Band edges are those of the unstrained bulk crystals in HSE06, plus any spin–orbit shift, lined up by the atoms' potentials in each slab's middle, and followed to the interface along any field there. The spin–orbit shifts of SrPo are HSE06's own, on that build. They're how far the whole zone's edges move, against the mean potential, when the coupling is turned on.", "check_against_measurements": {"summary": "The barriers were compared with published measurements on 249 pairs, whatever face was measured and with a pair's two barriers related by its measured gap, and were 0.45 eV off for electrons and 0.53 for holes (root mean square), with the largest misses on wide gaps. Their differences between two substrates under one metal beat predicting none, though for electrons only narrowly without the gaps of over 5 eV, but those between two metals on one substrate didn't: they were 0.44 eV off against 0.38, though 70% of those measured at 0.2 eV or more had the right sign. The works were compared with those of 62 pairs, mostly from liquid drops on ceramics or glass and then raised by 28% (the median by which the solid metals' calculated surface energies exceed their liquids' measured surface tensions), and were 0.76 J/m² too high on average, most of all on nitrides, SiC and diamond, and their differences were worse than predicting none (1.04 against 0.54 J/m²). The dipole is unchecked. Where two metals' barriers were calculated to differ by 0.65 eV or more, the measured difference was typically a third of that, so a ranking of metals is the calculation's, and may not hold in real contacts. The 25 electron barriers that were calculated at 0.6 eV or less, with 1.5 eV or more for holes, were 0.5 eV too low on average. About a fifth of the library was added after this comparison: most of its magnets, ordered alloys and semimetals, every crystal of over 24 atoms, and those with Pr, Nd or a noble gas. Eleven electron barriers with those metals, seven of them Cr's, were then 0.77 eV off, or 0.43 without Cr on BN, which was 2.2 eV too low. Three more were stopped unfinished.", "properties": {"electron barrier": {"bar": "missed, with an error in a change of substrate of 0.63 eV, against a bar of 0.40 and 1.31 for predicting no change", "least_change_taken_as_resolved": "0.65 eV"}, "hole barrier": {"bar": "missed, with an error in a change of substrate of 0.80 eV, against a bar of 0.40 and 1.71 for predicting no change", "least_change_taken_as_resolved": "0.8 eV"}}, "failed": {"a barrier's change between two metals on one substrate": "an error of 0.44 eV, against a bar of 0.40 and 0.38 for predicting no change", "work of separation": "an error in a change of 1.04 J/m², against a bar of 0.45 and 0.54 for predicting no change"}}, "known_limit": "Against measurements of liquid metals on crystals with a gap, this method's works of separation did worse than predicting no change. They are those of ideal, clean faces, and can be many times the measured ones, above all on diamond, SiC and nitrides. Our DFT code often warns that a k-mesh, which is shifted off Γ, lacks the crystal's symmetry. For 107 bulk crystals with that warning, the HSE06 gaps were within 0.1 eV of VASP's. Its effect on the slabs is untested.", "warnings": ["Only those faces of Ti₅Si₄ that have small cells were tried, so it may have one of lower energy.", "Nothing tests how far the two crystals would react in time, or whether this interface could be grown. Other faces, endings or oxygen contents can give very different values."], "caution": "Some of these results are doubtful; see the notes after them.", "substrate": {"formula": "SrPo", "space_group": "Fm-3m", "lattice_lengths_A": [6.816, 6.816, 6.816], "face": "(100)", "cells_in_the_ending": 1, "outer_planes_before_relaxing": "SrPo, SrPo at 3.4 Å", "on_the_relaxed_bare_face": "each element's outermost atom lies at a depth of 0.0 Å for Po and 0.2 Å for Sr", "hse06_gap_eV": 1.37, "r2scan_rvv10_gap_without_spin_orbit_coupling_eV": 1.92, "spin_orbit_coupling_included": true, "bare_ionisation_energy_eV": 3.86, "bare_electron_affinity_eV": 2.49}, "film": {"formula": "Ti5Si4", "space_group": "P4_12_12", "lattice_lengths_A": [6.679, 6.679, 12.144], "face": "(001)", "cells_in_the_ending": 1, "outer_planes_before_relaxing": "Ti, Ti at 0.4 Å, Si₂ at 0.9 Å, Ti₂ at 1.5 Å", "on_the_relaxed_bare_face": "each element's outermost atom lies at a depth of 0.0 Å for Ti and 0.4 Å for Si", "note": "The lattice lengths are the unstrained crystal's, and the bare levels the strained film's.", "bare_work_function_eV": 3.65}, "fit": "1 cell of Ti₅Si₄(001) on 2 of SrPo(100), with [010] along [001], in 46.5 Å² and 60 atoms; the film is strained by +2.1% and +2.1% in the plane and −0.8% along its normal", "values": {"electron_barrier_eV": 0.81, "hole_barrier_eV": 0.56, "work_of_separation_J_per_m2": 1.24, "shortest_distance_across_A": 2.76, "interface_dipole_eV": 0.35}, "standard_errors": {}, "definitions": {"electron_barrier_eV": "The substrate's conduction edge less the Fermi level.", "hole_barrier_eV": "The Fermi level less the substrate's valence edge.", "work_of_separation_J_per_m2": "The energy to part the interface into two relaxed slabs, with the film still strained.", "shortest_distance_across_A": "The shortest distance between an atom of the substrate and one of the film.", "interface_dipole_eV": "How far joining raises the film's levels against the substrate's, from where a common vacuum level puts them."}, "search": ["the learned potential PET-MAD, with D3's dispersion, relaxed 30 placings of 3 pairs of endings, and has a work of separation of 1.35 J/m² for this one", "SrPo ends, before relaxing and in one cell of its face, in SrPo, SrPo at 3.4 Å", "Ti₅Si₄ ends, before relaxing and in one cell of its face, in Ti, Ti at 0.4 Å, Si₂ at 0.9 Å, Ti₂ at 1.5 Å", "Ti₅Si₄ is chiral, and the search may have laid it in either hand"], "other_endings": ["in the same DFT with Ti₅Si₄ ending in Si, Ti at 0.4 Å, Ti at 0.8 Å, Ti at 1.2 Å (the cut goes through a plane of Si₂, and leaves it partly filled, with Si), which ranks 0.28 J/m² behind: electron barrier 0.51 eV, hole barrier 0.86 eV, dipole +1.03 eV and work of separation 1.10 J/m², with a bare work function of 4.03 eV for Ti₅Si₄ and Si–Sr nearest across (its joined cell's furthest atom, of Sr, moved 0.39 Å)", "in the same DFT with Ti₅Si₄ ending in Ti, Si₂ at 0.5 Å, Ti₂ at 1.1 Å, Si₂ at 1.8 Å, which ranks 0.33 J/m² behind: electron barrier 0.69 eV, hole barrier 0.68 eV, dipole +1.23 eV and work of separation 0.91 J/m², with a bare work function of 4.41 eV for Ti₅Si₄ and Si–Sr nearest across (its joined cell's furthest atom, of Sr, moved 0.34 Å)"], "bonding": "shortest distance across 2.76 Å (Ti–Po, the film's atom first); contacts within 1.17 times their covalent radii and 0.7 Å of both atoms' shortest: Ti–Po 4.3 per nm² at 2.76–2.99 Å, Si–Sr 4.3 per nm² at 3.27–3.40 Å, Ti–Sr 4.3 per nm² at 3.78–3.81 Å", "structure": {"cell_A": [[4.819, 4.819, 0.0], [-4.819, 4.819, 0.0], [0.0, 0.0, 44.8]], "symbols": "Sr Po Sr Po Sr Po Sr Po Sr Po Sr Po Sr Po Sr Po Sr Po Sr Po Sr Po Sr Po Ti Si Si Ti Ti Si Si Ti Ti Ti Si Si Ti Ti Si Si Ti Ti Ti Si Si Ti Ti Si Si Ti Ti Ti Si Si Ti Ti Si Si Ti Ti", "substrate_atoms": 24, "positions_from_the_learned_potential_A": [[2.4, 2.42, 7.16], [-0.01, 4.83, 7.04], [-0.0, 0.01, 10.45], [2.41, 2.41, 10.48], [2.41, 2.41, 13.85], [-0.0, 4.82, 13.85], [0.0, 0.0, 17.25], [-2.41, 7.23, 17.25], [-2.39, 7.22, 20.51], [-0.0, 0.01, 20.72], [4.79, 4.82, 24.22], [-2.34, 7.16, 23.75], [2.4, 7.24, 7.16], [4.81, 4.83, 7.04], [-0.0, 4.83, 10.45], [2.41, 7.23, 10.48], [2.41, 7.23, 13.85], [4.82, 4.82, 13.85], [0.0, 4.82, 17.25], [2.41, 7.23, 17.25], [-2.4, 2.43, 20.68], [0.03, 4.81, 20.67], [0.08, 4.75, 24.09], [2.4, 7.24, 24.18], [2.35, 4.91, 37.66], [-4.64, 4.94, 37.76], [-0.23, 4.92, 37.35], [-0.05, 7.38, 36.95], [-0.02, 2.48, 36.88], [2.4, 6.95, 36.25], [2.41, 2.9, 36.18], [-2.45, 4.94, 35.89], [4.05, 4.93, 35.37], [1.0, 4.92, 34.94], [0.91, 7.85, 34.62], [0.92, 2.05, 34.48], [-1.47, 2.46, 33.9], [-1.45, 7.31, 33.85], [-1.07, 4.91, 33.34], [2.85, 4.92, 33.13], [-3.92, 4.91, 32.77], [0.91, 6.58, 32.39], [0.9, 3.46, 32.0], [-1.98, 3.44, 31.62], [-1.06, 8.27, 31.43], [-1.44, 5.86, 30.95], [3.34, 5.9, 30.84], [0.92, 1.47, 30.32], [0.9, 5.35, 30.13], [0.97, 8.24, 29.8], [-0.76, 3.43, 29.37], [2.38, 3.4, 28.95], [-2.39, 5.42, 28.63], [2.4, 6.32, 28.49], [0.01, 0.98, 27.92], [-0.05, 5.74, 27.8], [-0.31, 8.2, 27.32], [0.36, 3.34, 27.03], [-2.46, 3.53, 26.96], [-2.38, 6.8, 26.49]], "relaxed_positions_A": [[2.4, 2.42, 7.16], [-0.01, 4.83, 7.04], [-0.0, 0.01, 10.45], [2.41, 2.41, 10.48], [2.41, 2.41, 13.85], [0.0, 4.82, 13.85], [0.0, 0.0, 17.25], [-2.41, 7.23, 17.25], [-2.4, 7.23, 20.52], [-0.01, 0.02, 20.72], [4.76, 4.85, 24.3], [-2.35, 7.18, 23.76], [2.4, 7.24, 7.16], [4.81, 4.83, 7.04], [-0.0, 4.83, 10.45], [2.41, 7.23, 10.48], [2.41, 7.23, 13.85], [4.82, 4.82, 13.85], [0.0, 4.82, 17.25], [2.41, 7.23, 17.25], [-2.41, 2.44, 20.71], [0.02, 4.83, 20.68], [0.09, 4.78, 24.15], [2.39, 7.3, 24.18], [2.36, 4.9, 37.7], [-4.63, 4.92, 37.8], [-0.22, 4.91, 37.39], [-0.04, 7.36, 36.99], [-0.01, 2.47, 36.92], [2.41, 6.94, 36.29], [2.42, 2.88, 36.22], [-2.44, 4.92, 35.93], [4.06, 4.91, 35.41], [1.01, 4.91, 34.98], [0.92, 7.83, 34.66], [0.93, 2.04, 34.52], [-1.46, 2.44, 33.94], [-1.44, 7.3, 33.88], [-1.06, 4.89, 33.38], [2.86, 4.9, 33.17], [-3.91, 4.89, 32.81], [0.92, 6.56, 32.43], [0.91, 3.45, 32.04], [-1.97, 3.43, 31.66], [-1.05, 8.25, 31.46], [-1.44, 5.84, 30.97], [3.34, 5.88, 30.87], [0.94, 1.46, 30.36], [0.92, 5.33, 30.17], [0.98, 8.25, 29.83], [-0.76, 3.41, 29.41], [2.4, 3.39, 28.97], [-2.41, 5.42, 28.65], [2.39, 6.3, 28.52], [-0.01, 0.94, 27.97], [-0.06, 5.7, 27.84], [-0.3, 8.17, 27.34], [0.36, 3.31, 27.06], [-2.42, 3.53, 26.98], [-2.38, 6.79, 26.5]], "largest_force_eV_per_A": 0.018}, "notes_on_the_results": {"warnings": ["The comparison with measurements had no search of the whole zone, and took every spin–orbit shift from r²SCAN, so it doesn't test how the edges of SrPo are found here."]}, "run_times": ["structure search with the learned potential PET-MAD and D3 (60 atoms): 143 s on 16 vCPUs (AMD EPYC).", "r²SCAN+rVV10 potentials and edges of a bulk crystal in our DFT code (2 atoms): 3 s on 16 vCPUs (AMD EPYC).", "HSE06 band edges of a bulk crystal in our DFT code (2 atoms): 10 s on 16 vCPUs (AMD EPYC).", "r²SCAN+rVV10 relaxation of a slab in our DFT code, 4 runs (24 to 60 atoms): 74 to 634 s each on 16 vCPUs (AMD EPYC).", "r²SCAN+rVV10 single point of a slab in our DFT code, 4 runs (24 to 60 atoms): 181 to 772 s each on 16 vCPUs (AMD EPYC, Intel Xeon).", "r²SCAN+rVV10 relaxation of a slab in our DFT code, 3 runs (36 atoms): 40 to 76 s each on 16 vCPUs (AMD EPYC).", "r²SCAN+rVV10 single point of a slab in our DFT code, 3 runs (36 atoms): 28 to 64 s each on 16 vCPUs (AMD EPYC, Intel Xeon).", "HSE06 band edges of SrPo, at listed points and over the zone, in our DFT code (2 atoms): 10 s on 16 vCPUs (Intel Xeon).", "HSE06 band edges of SrPo over the zone, without and with spin–orbit coupling, each started from r²SCAN, in our DFT code (2 atoms): 54 s on 16 vCPUs (Intel Xeon)."]}